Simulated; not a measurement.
{"series": "B at the Σ13 (431)[-111] symmetric tilt boundary of bcc metals", "what_changes": "the host", "about": "These values are gathered from the members' own records, and the series may have further members that aren't given here. A pair of members is compared in the methods that have both. The methods disagree on it if two put it in opposite orders, each by more than any stated margin, and it's otherwise too close to tell if one is within that margin. Signs are counted likewise. A percentage is null where the mean size is within the margin. Agreement between methods doesn't show that they're right.", "quantities": [{"quantity": "segregation energy, in eV: the guest's lowest form at the boundary less its lowest in the bulk, so negative where it's bound", "methods_and_checks": ["r²SCAN relaxations, from a learned potential's search, with the other methods as single points on those structures, scaled to their own lattices. They're at 0 K, with one guest in a small periodic cell. In our tests on 14 cases in metals, twice the area moved the lowest segregation energy by 0.04 eV on average (6% of the mean size, and at most 0.20 eV), and the change in the work of separation by 0.05 eV on average (5% of the mean size, and at most 0.39 eV). Harder searches on other potentials found a form over 0.05 eV lower, in the bulk or at the boundary, in none of 40 random cases, and on the faces in 1 of 40. This sort missed its lab check, of segregation energies in metals. Differences between guests' enthalpies in one metal were off by 0.43 eV, or 139% of their measured size. The median of three of our higher-energy boundaries stood for a polycrystal. Ours is the lowest site's energy at 0 K, while a measurement is made hot, and averages over many sites."], "members": [{"member": "Mo", "r²SCAN": -2.6, "PBEsol": -2.59, "RPBE": -2.35}, {"member": "W", "r²SCAN": -3.31, "PBEsol": -3.23, "RPBE": -2.99}], "agreement": {"margin": 0.05, "all methods": {"on_each_member's_sign": {"agree": 2, "disagree": 0}, "on_each_pair's_order": {"agree": 1, "disagree": 0}}, "PBEsol against r²SCAN": {"on_each_member's_sign": {"agree": 2, "disagree": 0}, "on_each_pair's_order": {"agree": 1, "disagree": 0}, "mean_difference": 0.045, "mean_absolute_difference_as_percent_of_the_mean_size": 1.5, "mean_absolute_difference_in_changes_between_members_as_percent_of_their_mean_size": 9.9}, "RPBE against r²SCAN": {"on_each_member's_sign": {"agree": 2, "disagree": 0}, "on_each_pair's_order": {"agree": 1, "disagree": 0}, "mean_difference": 0.285, "mean_absolute_difference_as_percent_of_the_mean_size": 9.6, "mean_absolute_difference_in_changes_between_members_as_percent_of_their_mean_size": 9.9}}}, {"quantity": "change in the ideal work of separation, in eV for each guest, when the boundary is parted into two free faces, with the guest in its lowest form on or just under either face", "methods_and_checks": ["r²SCAN relaxations, from a learned potential's search, with the other methods as single points on those structures, scaled to their own lattices. They're at 0 K, with one guest in a small periodic cell. In our tests on 14 cases in metals, twice the area moved the lowest segregation energy by 0.04 eV on average (6% of the mean size, and at most 0.20 eV), and the change in the work of separation by 0.05 eV on average (5% of the mean size, and at most 0.39 eV). Harder searches on other potentials found a form over 0.05 eV lower, in the bulk or at the boundary, in none of 40 random cases, and on the faces in 1 of 40. This sort passed its lab check, of the sign of a guest's effect on cohesion in metals. Most of those measurements are loose, and the size of the change is unchecked."], "members": [{"member": "Mo", "r²SCAN": 0.32, "PBEsol": 0.37, "RPBE": 0.34}, {"member": "W", "r²SCAN": 0.57, "PBEsol": 0.62, "RPBE": 0.57}], "agreement": {"margin": 0.05, "all methods": {"on_each_member's_sign": {"agree": 2, "disagree": 0}, "on_each_pair's_order": {"agree": 1, "disagree": 0}}, "PBEsol against r²SCAN": {"on_each_member's_sign": {"agree": 2, "disagree": 0}, "on_each_pair's_order": {"agree": 1, "disagree": 0}, "mean_difference": 0.05, "mean_absolute_difference_as_percent_of_the_mean_size": 11.2, "mean_absolute_difference_in_changes_between_members_as_percent_of_their_mean_size": 0.0}, "RPBE against r²SCAN": {"on_each_member's_sign": {"agree": 2, "disagree": 0}, "on_each_pair's_order": {"agree": 1, "disagree": 0}, "mean_difference": 0.01, "mean_absolute_difference_as_percent_of_the_mean_size": 2.2, "mean_absolute_difference_in_changes_between_members_as_percent_of_their_mean_size": 8.0}}}]}